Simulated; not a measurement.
{"formula": "Sr5Ga5Si", "space_group": "P-6m2", "property": "Bader charges", "method": {"name": "r²SCAN, with Bader's analysis of the density", "program": "our DFT code", "known_error": "In our tests on over 100 crystals, our DFT code's and VASP's mean charges of an element differed by 0.01 e in the median, and by about 0.3 e at most, in perchlorates, where our DFT code's match a calculation with all the electrons."}, "notes": ["Sites are numbered by element in the order of the structure's list, and are given only where an element's atoms differ by 0.05 e or more.", "A Bader charge is not an oxidation state: in a salt it's usually smaller, and in an alloy it also counts how the atoms share the space.", "Our own script averages the atoms' charges, and gives any maximum of the density on a bond between two like atoms of a non-metal or metalloid to those atoms.", "Electrons between the atoms, as in an electride, count as an atom's unless the density has a maximum there."], "values": {"mean_charges_e": {"Sr": 1.26, "Ga": -0.78, "Si": -2.4}, "charges_of_unlike_sites_e": {"Ga1": -1.09, "Ga2": -0.57}, "mean_basin_volumes_Å3": {"Sr": 21.6, "Ga": 26.0, "Si": 53.9}}, "structure": {"cell": {"a": 5.691, "c": 10.418}, "sites": [["Sr", "1a", 0, 0, 0], ["Sr", "2h", "1/3", "2/3", 0.323], ["Sr", "2i", "2/3", "1/3", 0.1956], ["Ga", "2g", 0, 0, 0.3097], ["Ga", "3k", 0.8237, 0.1763, 0.5], ["Si", "1c", "1/3", "2/3", 0]], "relaxed_in": "r²SCAN", "starting_structure": "a guess, made by putting other elements into a known structure and scaling its cell"}, "ground_state": {"method": "r²SCAN", "program": "our DFT code", "energy_above_hull_meV_per_atom": 76, "magnetic_order": "none"}, "run_times": {"this_property": ["Our DFT code, r²SCAN single point with Bader charges (11 atoms, 405 k-points): 55 s on 4 vCPUs (Intel Xeon)."]}}